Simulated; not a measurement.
{"material": "Im-3m Mo(111) on P312 SrGeTeO₆(11-22)", "family": "metals on semiconductors and insulators", "design": {"substrate": "SrGeTeO6", "film": "Mo", "fit": 1}, "method": "One abrupt interface between two stoichiometric slabs in vacuum, at 0 K, with the film strained to the substrate. Indices are on the axes of each space group's standard setting. Each crystal was relaxed beforehand in r²SCAN+rVV10 in VASP. The learned potential PET-MAD ranked its faces and endings, and with D3 chose the arrangement, and but for magnetic metals and some other magnets set the film's thinning and inner displacements and each slab's far face, which DFT holds as they are. r²SCAN+rVV10 in our DFT code (PAW, 480 eV, dipole correction) relaxed up to 6 Å on each side of the interface, and the same atoms of each slab alone, for up to three pairs of endings. The values are those of the pair with the highest work of separation less the cost of its two cuts, which is the potential's less what the bare slabs gain in DFT. Band edges are those of the unstrained bulk crystals in HSE06, plus any spin–orbit shift from r²SCAN in VASP, lined up by the atoms' potentials in each slab's middle, and followed to the interface along any field there.", "check_against_measurements": {"summary": "The barriers were compared with published measurements on 249 pairs, whatever face was measured and with a pair's two barriers related by its measured gap, and were 0.45 eV off for electrons and 0.53 for holes (root mean square), with the largest misses on wide gaps. Their differences between two substrates under one metal beat predicting none, though for electrons only narrowly without the gaps of over 5 eV, but those between two metals on one substrate didn't: they were 0.44 eV off against 0.38, though 70% of those measured at 0.2 eV or more had the right sign. The works were compared with those of 62 pairs, mostly from liquid drops on ceramics or glass and then raised by 28% (the median by which the solid metals' calculated surface energies exceed their liquids' measured surface tensions), and were 0.76 J/m² too high on average, most of all on nitrides, SiC and diamond, and their differences were worse than predicting none (1.04 against 0.54 J/m²). The dipole is unchecked. Where two metals' barriers were calculated to differ by 0.65 eV or more, the measured difference was typically a third of that, so a ranking of metals is the calculation's, and may not hold in real contacts. The 25 electron barriers that were calculated at 0.6 eV or less, with 1.5 eV or more for holes, were 0.5 eV too low on average. About a fifth of the library was added after this comparison: most of its magnets, ordered alloys and semimetals, every crystal of over 24 atoms, and those with Pr, Nd or a noble gas. Eleven electron barriers with those metals, seven of them Cr's, were then 0.77 eV off, or 0.43 without Cr on BN, which was 2.2 eV too low. Three more were stopped unfinished.", "properties": {"electron barrier": {"bar": "missed, with an error in a change of substrate of 0.63 eV, against a bar of 0.40 and 1.31 for predicting no change", "least_change_taken_as_resolved": "0.65 eV"}, "hole barrier": {"bar": "missed, with an error in a change of substrate of 0.80 eV, against a bar of 0.40 and 1.71 for predicting no change", "least_change_taken_as_resolved": "0.8 eV"}}, "failed": {"a barrier's change between two metals on one substrate": "an error of 0.44 eV, against a bar of 0.40 and 0.38 for predicting no change", "work of separation": "an error in a change of 1.04 J/m², against a bar of 0.45 and 0.54 for predicting no change"}}, "known_limit": "Against measurements of liquid metals on crystals with a gap, this method's works of separation did worse than predicting no change. They are those of ideal, clean faces, and can be many times the measured ones, above all on diamond, SiC and nitrides.", "warnings": ["Nothing tests how far the two crystals would react in time, or whether this interface could be grown. Other faces, endings or oxygen contents can give very different values."], "caution": "Some of these results are doubtful; see the notes after them.", "substrate": {"formula": "SrGeTeO6", "space_group": "P312", "lattice_lengths_A": [5.067, 5.067, 5.397], "face": "(11-22)", "cells_in_the_ending": 1, "outer_planes_before_relaxing": "O, O₂ at 0.8 Å, SrGeTe at 1.2 Å, O₃ at 1.7 Å (the cut goes through a plane of O₃, and leaves it partly filled, with O)", "on_the_relaxed_bare_face": "each element's outermost atom lies at a depth of 0.0 Å for O, 1.1 Å for Sr, 1.2 Å for Te and 1.3 Å for Ge", "hse06_gap_eV": 5.25, "r2scan_rvv10_gap_without_spin_orbit_coupling_eV": 4.07, "spin_orbit_coupling_included": true, "bare_ionisation_energy_eV": 8.59, "bare_electron_affinity_eV": 3.34}, "film": {"formula": "Mo", "space_group": "Im-3m", "lattice_lengths_A": [3.149, 3.149, 3.149], "face": "(111)", "cells_in_the_ending": 1, "outer_planes_before_relaxing": "Mo, Mo at 0.9 Å, Mo at 1.8 Å, Mo at 2.7 Å", "note": "The lattice lengths are the unstrained crystal's, and the bare levels the strained film's.", "bare_work_function_eV": 4.01}, "fit": "4 cells of Mo(111) on 1 of SrGeTeO₆(11-22), with [1-21] along [11-2-3], in 65.0 Å² and 142 atoms; the film is strained by −1.5% and −4.0% in the plane and +2.5% along its normal", "values": {"electron_barrier_eV": 0.84, "hole_barrier_eV": 4.41, "work_of_separation_J_per_m2": 3.09, "shortest_distance_across_A": 2.01, "interface_dipole_eV": -0.17}, "standard_errors": {}, "definitions": {"electron_barrier_eV": "The substrate's conduction edge less the Fermi level.", "hole_barrier_eV": "The Fermi level less the substrate's valence edge.", "work_of_separation_J_per_m2": "The energy to part the interface into two relaxed slabs, with the film still strained.", "shortest_distance_across_A": "The shortest distance between an atom of the substrate and one of the film.", "interface_dipole_eV": "How far joining raises the film's levels against the substrate's, from where a common vacuum level puts them."}, "search": ["the learned potential PET-MAD, with D3's dispersion, relaxed 32 placings, and has a work of separation of 3.23 J/m² for this one", "SrGeTeO₆ ends, before relaxing and in one cell of its face, in O, O₂ at 0.8 Å, SrGeTe at 1.2 Å, O₃ at 1.7 Å (the cut goes through a plane of O₃, and leaves it partly filled, with O)"], "other_endings": [], "bonding": "shortest distance across 2.01 Å (Mo–O, the film's atom first); contacts within 1.17 times their covalent radii and 0.7 Å of both atoms' shortest: Mo–O 20.0 per nm² at 2.01–2.39 Å, Mo–Te 4.6 per nm² at 2.63–3.08 Å", "structure": {"cell_A": [[7.403, 0.0, 0.0], [0.0, 8.777, 0.0], [0.0, 0.0, 44.8]], "symbols": "O O O Sr Ge Te O O O O O O Sr Ge Te O O O O O O Sr Ge Te O O O O O O Sr Ge Te O O O O O O Sr Ge Te O O O O O O Sr Ge Te O O O O O O Sr Ge Te O O O O O O Sr Ge Te O O O O O O Sr Ge Te O O O O O O Sr Ge Te O O O Mo Mo Mo Mo Mo Mo Mo Mo Mo Mo Mo Mo Mo Mo Mo Mo Mo Mo Mo Mo Mo Mo Mo Mo Mo Mo Mo Mo Mo Mo Mo Mo Mo Mo Mo Mo Mo Mo Mo Mo Mo Mo Mo Mo Mo Mo Mo Mo Mo Mo Mo Mo", "substrate_atoms": 90, "positions_from_the_learned_potential_A": [[4.41, 4.32, 7.18], [6.33, 6.31, 7.82], [6.32, 2.38, 7.93], [0.63, 4.13, 8.31], [4.76, 2.91, 8.44], [4.67, 5.77, 8.4], [2.88, 2.71, 8.58], [2.76, 6.02, 8.58], [2.39, 8.75, 8.87], [5.09, 4.36, 9.61], [4.69, 1.59, 9.82], [4.62, 7.2, 9.72], [6.62, 0.05, 9.7], [2.75, 7.32, 10.03], [2.79, 1.43, 10.06], [0.9, 7.08, 10.39], [0.9, 1.76, 10.39], [0.68, 4.36, 10.71], [3.02, 8.73, 11.28], [2.89, 6.05, 11.43], [2.87, 2.72, 11.51], [4.68, 4.37, 12.02], [1.03, 2.92, 11.9], [1.02, 5.85, 11.89], [6.6, 2.76, 12.31], [6.56, 6.04, 12.34], [6.37, 8.76, 12.54], [1.4, 4.38, 13.08], [1.17, 1.68, 13.33], [1.15, 7.11, 13.35], [3.0, 8.78, 13.75], [6.7, 7.31, 13.75], [6.7, 1.46, 13.75], [4.85, 7.11, 14.15], [4.84, 1.68, 14.16], [4.6, 4.38, 14.42], [7.07, 8.76, 14.92], [6.83, 6.07, 15.18], [6.82, 2.72, 15.19], [1.27, 4.39, 15.59], [4.97, 2.93, 15.59], [4.97, 5.85, 15.59], [3.12, 2.72, 15.99], [3.1, 6.07, 16.01], [2.87, 8.76, 16.26], [5.34, 4.38, 16.77], [5.1, 1.68, 17.03], [5.09, 7.11, 17.04], [6.94, 8.78, 17.44], [3.24, 7.31, 17.44], [3.24, 1.46, 17.44], [1.38, 7.11, 17.84], [1.37, 1.68, 17.86], [1.13, 4.38, 18.11], [3.6, 8.76, 18.62], [3.37, 6.07, 18.87], [3.35, 2.72, 18.89], [5.2, 4.39, 19.29], [1.5, 2.93, 19.29], [1.5, 5.85, 19.29], [7.05, 2.72, 19.69], [7.04, 6.07, 19.71], [6.8, 8.76, 19.96], [1.85, 4.36, 20.49], [1.66, 1.69, 20.72], [1.62, 7.11, 20.76], [3.46, 0.02, 21.09], [7.18, 7.32, 21.12], [7.18, 1.48, 21.14], [5.35, 7.14, 21.64], [5.34, 1.54, 21.73], [5.15, 4.3, 21.81], [0.26, 8.75, 22.25], [7.34, 6.14, 22.7], [7.31, 2.75, 22.58], [1.8, 4.23, 22.92], [5.47, 2.79, 23.18], [5.45, 5.74, 22.99], [3.7, 2.69, 23.49], [3.49, 6.02, 23.23], [2.4, 8.37, 24.67], [5.83, 4.34, 24.24], [6.02, 1.71, 24.61], [5.28, 6.92, 24.66], [7.33, 8.4, 24.53], [3.31, 6.88, 24.82], [3.4, 2.42, 25.68], [1.97, 5.83, 25.5], [0.42, 1.02, 26.49], [3.83, 7.45, 26.59], [6.02, 2.26, 37.62], [7.25, 4.46, 36.88], [1.09, 2.26, 36.08], [6.02, 2.26, 35.09], [7.26, 4.46, 34.16], [1.09, 2.26, 33.25], [6.02, 2.26, 32.28], [7.25, 4.47, 31.34], [1.08, 2.26, 30.43], [6.06, 2.25, 29.53], [7.24, 4.44, 28.54], [1.15, 2.37, 27.8], [5.96, 2.05, 26.57], [6.02, 6.65, 37.62], [7.25, 0.07, 36.88], [1.09, 6.65, 36.08], [6.02, 6.65, 35.09], [7.26, 0.07, 34.16], [1.09, 6.65, 33.25], [6.02, 6.65, 32.28], [7.25, 0.05, 31.33], [1.05, 6.67, 30.37], [5.98, 6.64, 29.47], [7.28, 0.02, 28.39], [0.93, 6.58, 27.53], [5.87, 6.45, 26.85], [2.32, 4.46, 37.62], [3.55, 6.65, 36.88], [4.79, 4.46, 36.08], [2.32, 4.46, 35.09], [3.55, 6.65, 34.16], [4.79, 4.46, 33.25], [2.32, 4.46, 32.28], [3.55, 6.65, 31.36], [4.79, 4.47, 30.41], [2.33, 4.5, 29.55], [3.48, 6.6, 28.53], [4.81, 4.31, 27.67], [2.32, 4.47, 26.97], [2.32, 0.07, 37.62], [3.55, 2.26, 36.88], [4.79, 0.07, 36.08], [2.32, 0.07, 35.09], [3.55, 2.26, 34.16], [4.79, 0.07, 33.25], [2.32, 0.07, 32.28], [3.56, 2.25, 31.36], [4.81, 0.04, 30.39], [2.3, 0.04, 29.51], [3.58, 2.23, 28.67], [4.79, 0.15, 27.7], [2.27, 0.09, 26.78]], "relaxed_positions_A": [[4.41, 4.32, 7.18], [6.33, 6.31, 7.82], [6.32, 2.38, 7.93], [0.63, 4.13, 8.31], [4.76, 2.91, 8.44], [4.67, 5.77, 8.4], [2.88, 2.71, 8.58], [2.76, 6.02, 8.58], [2.39, 8.75, 8.87], [5.09, 4.36, 9.61], [4.69, 1.59, 9.82], [4.62, 7.2, 9.72], [6.62, 0.05, 9.7], [2.75, 7.32, 10.03], [2.79, 1.43, 10.06], [0.9, 7.08, 10.39], [0.9, 1.76, 10.39], [0.68, 4.36, 10.71], [3.02, 8.73, 11.28], [2.89, 6.05, 11.43], [2.87, 2.72, 11.51], [4.68, 4.37, 12.02], [1.03, 2.92, 11.9], [1.02, 5.85, 11.89], [6.6, 2.76, 12.31], [6.56, 6.04, 12.34], [6.37, 8.76, 12.54], [1.4, 4.38, 13.08], [1.17, 1.68, 13.33], [1.15, 7.11, 13.35], [3.0, 8.78, 13.75], [6.7, 7.31, 13.75], [6.7, 1.46, 13.75], [4.85, 7.11, 14.15], [4.84, 1.68, 14.16], [4.6, 4.38, 14.42], [7.07, 8.76, 14.92], [6.83, 6.07, 15.18], [6.82, 2.72, 15.19], [1.27, 4.39, 15.59], [4.97, 2.93, 15.59], [4.97, 5.85, 15.59], [3.12, 2.72, 15.99], [3.1, 6.07, 16.01], [2.87, 8.76, 16.26], [5.34, 4.38, 16.77], [5.1, 1.68, 17.03], [5.09, 7.11, 17.04], [6.94, 8.78, 17.44], [3.24, 7.31, 17.44], [3.24, 1.46, 17.44], [1.38, 7.11, 17.84], [1.37, 1.68, 17.86], [1.13, 4.38, 18.11], [3.6, 8.76, 18.62], [3.37, 6.07, 18.87], [3.35, 2.72, 18.89], [5.2, 4.39, 19.29], [1.5, 2.93, 19.29], [1.5, 5.85, 19.29], [7.05, 2.72, 19.69], [7.04, 6.07, 19.71], [6.8, 8.76, 19.96], [1.86, 4.37, 20.47], [1.65, 1.69, 20.69], [1.63, 7.11, 20.73], [3.42, 0.04, 21.24], [7.19, 7.32, 21.13], [7.18, 1.48, 21.13], [5.36, 7.17, 21.65], [5.36, 1.55, 21.69], [5.16, 4.34, 21.76], [0.3, 8.77, 22.23], [7.33, 6.15, 22.68], [7.33, 2.75, 22.54], [1.78, 4.24, 22.98], [5.48, 2.78, 23.18], [5.45, 5.74, 22.97], [3.71, 2.67, 23.4], [3.5, 6.01, 23.22], [2.42, 8.37, 24.61], [5.85, 4.35, 24.19], [6.07, 1.71, 24.58], [5.3, 6.91, 24.62], [7.34, 8.4, 24.51], [3.3, 6.88, 24.81], [3.4, 2.42, 25.66], [1.95, 5.84, 25.46], [0.38, 0.97, 26.51], [3.8, 7.41, 26.57], [6.02, 2.23, 37.6], [7.26, 4.43, 36.86], [1.1, 2.23, 36.06], [6.03, 2.23, 35.07], [7.26, 4.43, 34.14], [1.09, 2.23, 33.23], [6.02, 2.23, 32.26], [7.26, 4.44, 31.34], [1.08, 2.22, 30.41], [6.05, 2.23, 29.51], [7.21, 4.4, 28.49], [1.14, 2.35, 27.77], [5.93, 2.03, 26.56], [6.02, 6.62, 37.6], [7.26, 0.04, 36.86], [1.1, 6.62, 36.06], [6.03, 6.62, 35.07], [7.26, 0.04, 34.14], [1.09, 6.62, 33.23], [6.02, 6.62, 32.26], [7.25, 0.03, 31.33], [1.05, 6.64, 30.36], [6.0, 6.6, 29.44], [7.25, 0.0, 28.44], [0.93, 6.56, 27.5], [5.92, 6.47, 26.81], [2.32, 4.43, 37.6], [3.56, 6.62, 36.86], [4.8, 4.43, 36.06], [2.33, 4.43, 35.07], [3.56, 6.62, 34.14], [4.79, 4.43, 33.23], [2.32, 4.43, 32.26], [3.55, 6.63, 31.36], [4.78, 4.42, 30.39], [2.32, 4.48, 29.52], [3.48, 6.59, 28.57], [4.81, 4.31, 27.63], [2.34, 4.46, 26.93], [2.32, 0.04, 37.6], [3.56, 2.23, 36.86], [4.8, 0.04, 36.06], [2.33, 0.04, 35.07], [3.56, 2.23, 34.14], [4.79, 0.04, 33.23], [2.32, 0.04, 32.26], [3.54, 2.23, 31.35], [4.8, 0.03, 30.38], [2.31, 0.02, 29.49], [3.57, 2.19, 28.62], [4.8, 0.09, 27.67], [2.26, 0.07, 26.78]], "largest_force_eV_per_A": 0.067}, "notes_on_the_results": {"warnings": ["SrGeTeO₆'s bare levels, and so the dipole, are those of its partly filled plane, and may be far from a real surface's. So may the line-up, where the crystals hardly bond.", "The joined cell has rearranged, moving an atom of O in SrGeTeO₆ by 2.1 Å, and another search could end elsewhere.", "The crystals have begun to react or mix, and the values include that. These atoms have lost at least half of their shortest bonds to their own crystal, and are bonded to the other: 4 O of SrGeTeO₆ (from Te to Mo) and 1 Te of SrGeTeO₆ (from O to Mo)."]}, "run_times": ["structure search with the learned potential PET-MAD and D3 (142 atoms): 711 s on 16 vCPUs (AMD EPYC).", "r²SCAN+rVV10 potentials and edges of a bulk crystal in our DFT code (9 atoms): 5 s on 16 vCPUs (AMD EPYC).", "HSE06 band edges of a bulk crystal in our DFT code (9 atoms): 10 s on 16 vCPUs (AMD EPYC).", "r²SCAN+rVV10 relaxation of a slab in our DFT code, 3 runs (52 to 142 atoms): 59 to 378 s each on 16 vCPUs (AMD EPYC, Intel Xeon).", "r²SCAN+rVV10 single point of a slab in our DFT code, 3 runs (52 to 142 atoms): 21 to 378 s each on 16 vCPUs (AMD EPYC, Intel Xeon)."]}